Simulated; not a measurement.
{"title": "Ordered monolayers of R–SO₃H (R = octyl) on bare monoclinic HfO₂(001)", "method": "Plane-wave PAW DFT in VASP 6.6.1, at 0 K with no vibrations. rev-vdW-DF2 relaxed the structures, and r²SCAN+rVV10, optB88-vdW and BEEF-vdW are single points on those. The three vdW-DFs use VASP's recommended PAW datasets at 500 eV, and r²SCAN+rVV10 harder ones at 600 eV. The single points have real-space projectors, a dipole correction and on a metal a finer mesh of k-points than the relaxations. Smearing is Gaussian, of 0.15 eV on a metal and otherwise 0.03, and energies are extrapolated to none. At each density, rigid molecules with extended chains were packed from random starts, the learned potential PET-MAD-S with D3 relaxed and varied the best of those, and DFT relaxed the lowest few. The free molecule is the lowest of up to four conformers, with its chain extended. A second search on the potential began from the lowest arrangements of the heads and their protons that it had found with ethyl tails.", "known_errors": "This kind of calculation missed our marks against measured monolayers, each of which was compared at its measured density, or else at the one with the lowest energy per molecule. For 33 layers the change of work function was off by 0.5 to 0.6 eV (69 to 87%, by the functional), mostly too negative, which is about as poor as guessing one value. Only 8 of those were measured from a clean face, and there rev-vdW-DF2 was off by 0.4 eV (56%). The tilts of 22 were off by 23° (109%), mostly too large. The thicknesses of 13 were off by 18%, and the densities of 18 by 19%, both mostly too small. The energies are unchecked. A second, harder search of 55 random layers found a packing over 0.1 eV lower for 3 of them, by up to 0.3 eV (16%). It moved their changes of work function, which depend strongly on the packing, by about 0.14 eV (12%) on average, and by up to 1.6 eV. Finer k-points moved 16 layers' energies by at most 0.02 eV (0.3% on average). The layer is a perfect crystal with at most three molecules in its cell, on a flat face. So small a cell can space the heads unevenly, which overstates a layer's crowding. A real layer has disordered chains, domains and pinholes, and may rebuild the face, as thiolates do on Cu, Ag and Au by binding adatoms. The search started from the stated form of the head, with acidic protons free to move, so another form may be lower. No barrier to forming the layer, or to its falling apart, was calculated. The energies leave out the entropy that a gas loses on binding, and any solvent, so they don't by themselves say which density forms. ", "face": {"name": "bare monoclinic HfO₂(001)", "made": "The slab was cut from the bulk crystal, with 4 trilayers, of which the lowest is held. Its back is bare and relaxed. It keeps the lattice constants of r²SCAN+rVV10, and was relaxed again in each layer's own cell.", "reference": "In some cells the clean face takes another form, which in rev-vdW-DF2 lowers its energy by 0.26 eV per nm², and changes its work function by +0.32 eV. The energies and changes of work function all count from that form, whose gain per area and vacuum level are from runs in one such cell."}, "molecule": {"formula": "C₈H₁₈O₃S", "smiles": "OS(=O)(=O)CCCCCCCC", "R": "octyl"}, "equation": "R–SO₃H → RSO₃* + H*", "notation": "* marks what is on the face, and a negative energy is downhill from the clean face and the gas. The H* is on one of the face's anions. A tilt is from the face's normal, and the thickness runs from the clean face's highest atom to each molecule's highest, both other than H, and is averaged over the cell's molecules. The change of work function is that of the vacuum level over the face, against that under the slab. It leaves out band bending.", "layers": [{"molecules_per_nm²": 3.79, "area_per_molecule_Å²": 26.4, "molecules_in_the_cell": 1, "k_points": "3×3", "energy_of_the_equation_per_molecule_eV": {"rev-vdW-DF2": -3.37, "r²SCAN+rVV10": -3.7, "optB88-vdW": -3.82, "BEEF-vdW": -2.64}, "energy_per_area_in_rev-vdW-DF2_eV_per_nm²": -12.8, "change_of_work_function_eV": {"rev-vdW-DF2": -1.6, "r²SCAN+rVV10": -1.61, "optB88-vdW": -1.6, "BEEF-vdW": -1.54}, "tilt_of_each_tail_degrees": [48], "thickness_Å": 8.8, "gauche_bonds_within_the_cell's_tails": 0, "each_molecule's_bonds_to_the_face_Å": ["O–Hf 2.32, O–Hf 2.32, O–Hf 2.43"], "packings_relaxed_with_the_potential": 240, "DFT's_other_packings_above_it_eV_per_molecule": [0.05, 0.1, 0.13]}, {"molecules_per_nm²": 2.53, "area_per_molecule_Å²": 39.6, "molecules_in_the_cell": 2, "k_points": "2×3", "energy_of_the_equation_per_molecule_eV": {"rev-vdW-DF2": -3.44, "r²SCAN+rVV10": -3.77, "optB88-vdW": -3.85, "BEEF-vdW": -2.93}, "energy_per_area_in_rev-vdW-DF2_eV_per_nm²": -8.7, "change_of_work_function_eV": {"rev-vdW-DF2": -1.63, "r²SCAN+rVV10": -1.63, "optB88-vdW": -1.64, "BEEF-vdW": -1.58}, "tilt_of_each_tail_degrees": [57, 68], "thickness_Å": 6.9, "gauche_bonds_within_the_cell's_tails": 0, "each_molecule's_bonds_to_the_face_Å": ["O–Hf 2.11, O–Hf 2.31", "O–Hf 2.11, O–Hf 2.26"], "packings_relaxed_with_the_potential": 443, "DFT's_other_packings_above_it_eV_per_molecule": [0.21, 0.24], "notes_on_the_results": {"doubts": ["One of the face's O has moved by 2.1 Å under the layer, and the values include that change of the face."]}}], "between_the_densities": {"molecules_per_nm²_with_the_lowest_energy_per_molecule": {"rev-vdW-DF2": 2.53, "r²SCAN+rVV10": 2.53, "optB88-vdW": 2.53, "BEEF-vdW": 2.53}, "one_density_is_within_0.05_eV_of_the_lowest_in_every_method": true, "energy_of_each_added_molecule_eV": {"from 2.53 to 3.79 per nm²": {"rev-vdW-DF2": -3.2, "r²SCAN+rVV10": -3.6, "optB88-vdW": -3.8, "BEEF-vdW": -2.0}}, "note": "An added molecule's energy is a small difference between two layers, which magnifies their errors several times."}, "structure_of_one_layer": {"molecules_per_nm²": 3.79, "cell_Å": [[5.089, 0.0, 0.0], [0.0, 5.184, 0.0], [0.0, 0.0, 42.0]], "atoms_Å": ["O 4.04 3.69 1.00 held", "O 1.29 1.03 1.26 held", "Hf 2.81 4.95 1.89 held", "Hf 0.11 2.40 2.10 held", "O 1.55 3.67 2.67 held", "O 3.63 1.30 3.00 held", "O 3.94 3.96 3.58", "O 0.86 1.61 4.01", "Hf 2.48 2.81 4.47", "Hf 4.75 0.22 4.83", "O 1.25 4.19 5.28", "O 3.18 1.30 5.74", "O 3.61 3.85 6.17", "O 0.42 0.95 6.70", "Hf 2.07 4.96 7.11", "Hf 4.30 2.37 7.47", "O 0.87 3.52 7.90", "O 2.75 1.32 8.37", "O 3.20 3.96 8.82", "O -0.02 1.60 9.34", "Hf 1.64 2.75 9.74", "Hf 3.98 0.15 10.16", "O 0.51 4.21 10.54", "O 2.17 0.98 10.86", "O 4.61 3.54 13.33", "S 3.76 2.67 12.56", "O 4.46 1.48 12.01", "O 3.08 3.46 11.41", "C 2.41 2.13 13.58", "C 2.84 1.17 14.69", "C 1.59 0.56 15.33", "C 1.88 -0.43 16.46", "C 0.61 -1.09 16.98", "C 0.83 -2.07 18.13", "C -0.47 -2.70 18.63", "C -0.27 -3.68 19.78", "H 1.95 3.06 13.96", "H 1.69 1.64 12.91", "H 3.44 1.71 15.45", "H 3.48 0.37 14.27", "H 1.01 0.04 14.54", "H 0.93 1.36 15.71", "H 2.40 0.09 17.29", "H 2.59 -1.20 16.10", "H 0.11 -1.62 16.14", "H -0.10 -0.31 17.30", "H 1.53 -2.86 17.82", "H 1.32 -1.54 18.97", "H -1.17 -1.90 18.93", "H -0.96 -3.23 17.78", "H -1.22 -4.13 20.11", "H 0.42 -4.49 19.50", "H 0.17 -3.17 20.66", "H 1.47 0.23 10.87"]}, "run_times": ["rev-vdW-DF2 relaxation of a molecule in VASP, with the learned potential PET-MAD-S choosing the steps, 2 runs (30 atoms): 287 to 395 s each on 32 vCPUs (AMD EPYC).", "single points of a molecule in VASP, in rev-vdW-DF2, optB88-vdW, BEEF-vdW (30 atoms): 355 s on 32 vCPUs (AMD EPYC).", "single points of a molecule in VASP, in r²SCAN+rVV10 (30 atoms): 346 s on 32 vCPUs (AMD EPYC).", "search over packings with the learned potential PET-MAD-S and D3, 7 runs (36 to 54 atoms): 222 to 982 s each on 16 vCPUs (AMD EPYC).", "rev-vdW-DF2 relaxation in VASP, with the learned potential PET-MAD-S choosing the steps, 9 runs (54 to 132 atoms): 237 to 1,658 s each on 32 vCPUs (AMD EPYC, Intel Xeon).", "rev-vdW-DF2 relaxation in VASP, with the learned potential PET-MAD-S choosing the steps, 2 runs (24 atoms): 194 to 427 s each on 16 vCPUs (AMD EPYC, Intel Xeon).", "single points in VASP, in rev-vdW-DF2, optB88-vdW, BEEF-vdW, 3 runs (54 to 132 atoms): 353 to 1,061 s each on 32 vCPUs (AMD EPYC).", "single points in VASP, in r²SCAN+rVV10, 4 runs (24 to 132 atoms): 206 to 1,885 s each on 32 vCPUs (AMD EPYC).", "single points in VASP, in rev-vdW-DF2, with spin, 2 runs (54 to 132 atoms): 193 to 1,202 s each on 32 vCPUs (AMD EPYC, Intel Xeon).", "single points in VASP, in rev-vdW-DF2, optB88-vdW, BEEF-vdW (24 atoms): 453 s on 16 vCPUs (AMD EPYC).", "search over packings with the learned potential PET-MAD-S and D3, 7 runs (96 to 132 atoms): 745 to 1,794 s each on 32 vCPUs (AMD EPYC, Intel Xeon)."]}